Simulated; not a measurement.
{"property": "nucleation of a metal on a surface: a small cluster, flat against heaped", "metal": "Nb", "atoms": 3, "substrate": "TiN(111), with a full layer of O in the places of the next N", "series": ["Nb clusters on TiN(111), with a full layer of O in the places of the next N, by the number of atoms", "Clusters of 3 atoms on TiN(111), with a full layer of O in the places of the next N, by the metal", "Clusters of 3 Nb atoms, by the substrate"], "slab": "The slab was cut from the bulk crystal, with 7 atomic layers, of which 4 are Ti. The lowest 3 are held at the bulk's places. A held layer of O covers its back. Its cell has 108 atoms. The full, ordered layer is an idealised ending.", "method": "Plane-wave PAW DFT, with a dipole correction, a 3×3 k-mesh and 0.15 eV of Gaussian smearing, from which the energies are extrapolated to none. r²SCAN+rVV10 (cutoff 570 eV) chose the structures. RPBE (510 eV) and PBEsol (510 eV) relaxed those again wherever they give a value, with no wider search. All are on r²SCAN+rVV10's lattice. In the DFT code each final energy had a search for lower electronic states with collinear spins, which doesn't try every magnetic order. There is no spin–orbit, zero-point or thermal term, and no vibrations were calculated. The free atom is in each method's lowest state, which needn't be the real atom's.", "search": "The learned potentials PET-MAD-S v1.6.0 and PET-OMat-S v1.0.0 (with D3) and a third one relaxed 370 random, grown and altered starts, and any that split or came within 4.3 Å of its periodic image was dropped. r²SCAN+rVV10 at 450 eV on a 2×2 k-mesh shifted off Γ began to relax 21 of their low structures, and went on with 3, of which 3 had the full settings. A potential also chose some of the relaxations' steps, but every structure here ends on DFT's own forces (at most 0.06 eV/Å, or 0.08 in the other relaxed methods).", "definitions": "A cluster is heaped if an atom sits on top of others, or stands over 1.2 Å above one and clearly further from the slab, so an upright one counts. Any other is called flat, and can be tilted, puckered or even three-dimensional. Either may be a saddle. One under which a bond of the slab has parted counts apart, as reacted. Reactions, alloying and defects weren't searched for. But for their difference, the energies are of the lower of flat and heaped, and a positive binding is a gain.", "known_errors": "This method missed our own marks against measurements. In r²SCAN+rVV10, dimers' binding on metals had a median error of 47% (0.09 eV; always guessing the measured median gives 34%), too strong in 6 of 14, with the right sign in 10 of 11 changes over 0.1 eV. Lone atoms' binding, nearly all on metals, had a median error of 26% (0.53 eV; always guessing the measured median gives 15%), too strong in 21 of 26, with the right sign in 48 of 62 changes over 0.1 eV. Whether the flat cluster of six is the lower gave the observed wetting in 50 of 59 pairs, and wrongly said 'wets' in 9 and 'does not wet' in 0, while guessing that metals alone are wetted gets 50. No nitride, silica or passivated face was among these. A search of twice the effort from another seed, on 25 random pairs of this sort, ended over 0.1 eV lower for 8 of 129 structures and as much higher for 1 (by at most 1.2 eV, or 11% of that one's binding against free atoms). It found 6 forms that the first hadn't, and missed 3. With a denser mesh (and a metal one layer thicker) or a wider sheet, the binding per atom of 12 clusters of four against free atoms moved by at most 0.09 eV (2%). Heaped less flat moved by at most 0.11 eV (10% of its mean size), but for one case whose new search missed the lowest heap, by 2.0 eV.", "doubts": ["Some of these results are doubtful; see the notes after them."], "energies_eV": {"heaped less flat, for the whole cluster (positive if flat is lower)": {"r²SCAN+rVV10": 1.02, "PBEsol": 1.57}, "binding per atom, against lone adatoms": {"r²SCAN+rVV10": -0.18, "PBEsol": -0.21}, "energy per atom over the bulk metal": {"r²SCAN+rVV10": 1.99, "PBEsol": 1.8}, "binding per atom, against free atoms": {"r²SCAN+rVV10": 4.77, "PBEsol": 5.9}}, "agreement_on_the_sign": {"heaped less flat, for the whole cluster (positive if flat is lower)": "all 2 methods agree", "binding per atom, against lone adatoms": "all 2 methods agree"}, "changes_of_form": ["In RPBE the flat cluster reacted with the surface."], "reacted_over_the_lowest_intact_in_r²SCAN+rVV10_eV": -1.54, "structures_in_r²SCAN+rVV10": {"surface_cell_ang": [[10.35, 0.0], [-5.17, 8.96]], "flat": {"shape": "planar", "raised_atoms": 0, "distances_between_neighbours_ang": [2.69, 2.69, 2.69], "each_atom's_nearest_in_the_slab_ang": ["O 2.04, O 2.04, O 2.18", "O 2.04, O 2.04, O 2.19", "O 2.04, O 2.04, O 2.18"], "heights_over_the_clean_slab's_highest_atom_but_H_ang": [1.23, 1.23, 1.23], "largest_move_of_a_slab_atom_but_H_ang": 0.76, "bader_charge_e": 2.99, "atoms'_Hirshfeld_moments_muB": [0.0, 0.0, 0.0], "moment_of_the_cell_muB": 0.0, "work_function_eV": 3.84, "binding_within_the_cluster_lifted_off_and_frozen_eV": 5.75, "binding_of_that_frozen_cluster_to_the_slab_eV": 8.57, "distance_to_its_periodic_image_ang": 8.1, "atoms_from_its_middle_ang": ["Nb 0.78 1.35 0.00", "Nb 0.78 -1.35 0.00", "Nb -1.55 0.00 0.00"], "nearest_slab_atoms_ang": ["O -1.09 1.89 -0.62", "O -1.09 -1.89 -0.62", "O 2.18 0.00 -0.62", "O -3.45 0.00 -1.09", "O 1.72 2.98 -1.09", "O 1.72 -2.98 -1.09", "Ti -2.53 1.52 -2.16", "Ti -0.05 2.96 -2.16", "Ti -2.54 -1.52 -2.16", "Ti 2.59 -1.44 -2.16", "Ti -0.05 -2.96 -2.16", "Ti 2.59 1.43 -2.16", "Ti 0.00 0.00 -2.41"]}, "heaped": {"shape": "planar", "raised_atoms": 1, "distances_between_neighbours_ang": [2.54, 2.54, 2.62], "each_atom's_nearest_in_the_slab_ang": ["O 2.01, O 2.09, O 2.23", "O 2.01, O 2.09, O 2.23", "O 3.58"], "heights_over_the_clean_slab's_highest_atom_but_H_ang": [1.31, 1.31, 3.47], "largest_move_of_a_slab_atom_but_H_ang": 0.33, "bader_charge_e": 2.3, "atoms'_Hirshfeld_moments_muB": [0.1, 0.1, 2.1], "moment_of_the_cell_muB": 2.5, "work_function_eV": 3.64, "binding_within_the_cluster_lifted_off_and_frozen_eV": 6.39, "binding_of_that_frozen_cluster_to_the_slab_eV": 6.91, "distance_to_its_periodic_image_ang": 8.2, "atoms_from_its_middle_ang": ["Nb 0.11 1.31 -0.72", "Nb 0.10 -1.31 -0.72", "Nb -0.21 0.00 1.44"], "nearest_slab_atoms_ang": ["O -1.54 -1.57 -1.86", "O -1.54 1.56 -1.86", "O 1.34 0.00 -1.78", "O 1.10 2.93 -1.88", "O 1.10 -2.93 -1.88", "Ti -0.60 0.00 -2.97", "Ti -0.63 -3.05 -3.06", "Ti -0.63 3.05 -3.06", "Ti 2.04 1.51 -3.05", "Ti 2.04 -1.51 -3.05"]}, "reacted": {"shape": "planar", "distances_between_neighbours_ang": [2.83, 2.84, 3.14], "each_atom's_nearest_in_the_slab_ang": ["O 1.92, O 2.08, O 2.18", "O 1.91, O 1.91, O 2.02", "O 1.92, O 2.09, O 2.18"], "heights_over_the_clean_slab's_highest_atom_but_H_ang": [1.16, 1.45, 1.16], "slab_bonds_parted": {"O–Ti": 6}, "largest_move_of_a_slab_atom_but_H_ang": 2.29, "bader_charge_e": 3.68, "atoms'_Hirshfeld_moments_muB": [0.0, 0.0, 0.0], "moment_of_the_cell_muB": 0.0, "work_function_eV": 4.06, "distance_to_its_periodic_image_ang": 7.8, "atoms_from_its_middle_ang": ["Nb -1.75 -0.11 -0.10", "Nb 0.78 -1.35 0.19", "Nb 0.97 1.46 -0.10"], "nearest_slab_atoms_ang": ["O 1.71 0.09 1.03", "O -0.94 -1.43 1.03", "O 1.58 -2.74 -1.04", "O -3.56 0.28 -1.06", "O 1.54 3.22 -1.06", "O -1.00 1.74 -0.99", "Ti -2.76 -1.24 -2.29", "Ti 2.46 1.77 -2.29", "Ti -0.11 0.19 -2.19", "Ti -0.14 -2.78 -2.29", "Ti 2.48 -1.26 -2.29", "Ti -2.74 1.78 -2.26", "Ti -0.17 3.26 -2.26", "N 0.71 1.75 -3.46", "N -1.87 0.26 -3.46"]}}, "lone_adatom": {"binding_against_the_free_atom_eV": {"r²SCAN+rVV10": 4.95, "RPBE": 4.71, "PBEsol": 6.11}, "in_r²SCAN+rVV10": {"each_atom's_nearest_in_the_slab_ang": ["O 2.00, O 2.00, O 2.00"], "heights_over_the_clean_slab's_highest_atom_but_H_ang": [1.01], "largest_move_of_a_slab_atom_but_H_ang": 0.24, "bader_charge_e": 1.42, "atoms'_Hirshfeld_moments_muB": [0.0], "moment_of_the_cell_muB": 0.0, "work_function_eV": 4.11}}, "free_atom's_unpaired_electrons": {"r²SCAN+rVV10": 5.0, "RPBE": 5.0, "PBEsol": 5.0}, "bulk_metal_cohesive_energy_eV": {"r²SCAN+rVV10": 6.76, "RPBE": 6.39, "PBEsol": 7.7}, "clean_slab_in_r²SCAN+rVV10": {"work_function_eV": 5.64}, "other_runs": "Those of the lone adatom, the clean slab and the other references are in this pair's record of two atoms, and each smaller cluster's in its own.", "notes_on_the_results": {"doubts": ["With 2 Nb, a flat structure that was about 0.9 eV lower on the rough settings didn't keep that form as it was relaxed further. So the flat one that is left lies high, and the energies that would rest on it are left out.", "With 2 and 3 Nb a reacted structure lies lower in r²SCAN+rVV10, so the intact ones that the energies use are only metastable.", "The program questioned the state or energy of the heaped cluster of 2 in r²SCAN+rVV10 (reoriented_spins) and the free atom in PBEsol (fractionally_occupied_shell)."]}, "run_times": ["relaxations with a learned potential, and not DFT, 4 runs (111 atoms): 1 to 16 s each on one shared H100.", "search for a cluster's structures on the learned potential PET-MAD-S v1.6.0 (111 atoms): 455 s on 8 vCPUs (Intel Xeon).", "search for a cluster's structures on the learned potential PET-OMat-S v1.0.0 (111 atoms): 323 s on 8 vCPUs (Intel Xeon).", "r²SCAN+rVV10 points of a first look at a cluster, in the DFT code, 10 runs (111 atoms): 11 to 13 s each on one H100.", "r²SCAN+rVV10 points of a first look at a cluster (first steps chosen on PET-MAD-S v1.6.0, corrected to them), in the DFT code, 4 runs (111 atoms): 19 to 29 s each on one H100.", "r²SCAN+rVV10 points of a first look at a cluster (first steps chosen on PET-OMat-S v1.0.0, corrected to them), in the DFT code, 7 runs (111 atoms): 16 to 22 s each on one H100.", "r²SCAN+rVV10 points that relax a cluster (first steps chosen on PET-MAD-S v1.6.0, corrected to them), in the DFT code, 2 runs (111 atoms): 27 to 32 s each on one H100.", "r²SCAN+rVV10 points that relax a cluster, with the search for lower states, in the DFT code (111 atoms): 58 s on one H100.", "r²SCAN+rVV10 points that relax a cluster, with the search for lower states (first steps chosen on PET-MAD-S v1.6.0, corrected to them), in the DFT code, 2 runs (111 atoms): 74 to 121 s each on one H100.", "RPBE points that relax a cluster, with the search for lower states, in the DFT code (111 atoms): 33 s on one H100.", "PBEsol points that relax a cluster, with the search for lower states, in the DFT code (111 atoms): 42 s on one H100.", "r²SCAN+rVV10 single points of a cluster lifted off its slab, with the search for lower states, in the DFT code, 2 runs (3 atoms): 17 to 28 s each on one H100.", "RPBE points that relax a cluster, with the search for lower states (first steps chosen on PET-MAD-S v1.6.0, corrected to them), in the DFT code (111 atoms): 47 s on one H100.", "PBEsol points that relax a cluster, with the search for lower states (first steps chosen on PET-MAD-S v1.6.0, corrected to them), in the DFT code (111 atoms): 70 s on one H100."]}